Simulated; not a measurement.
{"series": "Wet etching by OH⁻, with 3 further water molecules: MH–M′ in a ten-atom cage, as on a (111) face", "what_changes": "the elements", "about": "These values are gathered from the members' own records, and the series may have further members that aren't given here. A pair of members is compared in the methods that have both. The methods disagree on it if two put it in opposite orders, each by more than any stated margin, and it's otherwise too close to tell if one is within that margin. Signs are counted likewise. A percentage is null where the mean size is within the margin. Agreement between methods doesn't show that they're right.", "quantities": [{"quantity": "the free-energy barrier at 25 °C, in kJ/mol, as the largest rise from the separate reactants, their complex or an intermediate", "methods_and_checks": ["Each cluster is a free molecule, whose name gives the bond that breaks after a dash, or as atoms 1 and 2 of its SMILES, and one step's rate isn't a film's etch rate. The functionals' values are def2-TZVPD single points by PySCF 2.15.1, in SMD water unless another continuum is named, on B3LYP-D4's structures, which a learned potential proposed, and with B3LYP-D4's vibrations. Any CCSD(T) is Psi4 1.11's DLPNO, with MP2's correction to the basis limit and ωB97M-V's solvation. The separate reactants are the cluster alone, and the etchant with its waters, each at 1 mol/L but for water, which is pure. Every method's barrier is along the path whose top is the lowest found by ωB97M-V, though it may start from a minimum beside that path, and every method's highest free energy is on that same path, which needn't be the lowest by the other methods. These calculations missed their check against measurements. ωB97M-V's barriers are 13 kJ/mol (17%) off on average for molecules in water, and order 49 of 53 clearly different pairs rightly, but its differences are about as far off as the measured ones are large. Against films' etch rates it's 27 kJ/mol (30%) off for Si, Ge and their compounds, and 44 (54%) too low for metals' oxides. It orders only 24 of 35 clear pairs of films rightly, and wrongly makes nitride faster than silica in dilute HF, and Ge slower than Si in H₂O₂.", "Water's own path also runs in such a bath, so a barrier above water's doesn't mean that this etchant slows the step."], "members": [{"member": "SiH–Si at a corner of a ten-atom cage cut from silicon and capped with H, as on a (111) face", "note": "Associative.", "ωB97M-V": 56.9, "PBE0-D3(BJ)": 60.0, "r²SCAN-D4": 55.9, "LC-ωPBE-D3(BJ)": 76.2, "ωB97M-V in C-PCM": 54.5}, {"member": "SiH–Ge at a corner of a ten-atom cage cut from silicon and capped with H, as on a (111) face, with Si elsewhere", "note": "Direct.", "ωB97M-V": 52.7, "PBE0-D3(BJ)": 55.1, "r²SCAN-D4": 49.7, "LC-ωPBE-D3(BJ)": 62.5, "ωB97M-V in C-PCM": 48.5}], "agreement": {"margin": 4.0, "all methods": {"on_each_member's_sign": {"agree": 2, "disagree": 0}, "on_each_pair's_order": {"agree": 1, "disagree": 0}}, "PBE0-D3(BJ) against ωB97M-V": {"on_each_member's_sign": {"agree": 2, "disagree": 0}, "on_each_pair's_order": {"agree": 1, "disagree": 0}, "mean_difference": 2.75, "mean_absolute_difference_as_percent_of_the_mean_size": 5.0, "mean_absolute_difference_in_changes_between_members_as_percent_of_their_mean_size": 16.7}, "r²SCAN-D4 against ωB97M-V": {"on_each_member's_sign": {"agree": 2, "disagree": 0}, "on_each_pair's_order": {"agree": 1, "disagree": 0}, "mean_difference": -2.0, "mean_absolute_difference_as_percent_of_the_mean_size": 3.6, "mean_absolute_difference_in_changes_between_members_as_percent_of_their_mean_size": 47.6}, "LC-ωPBE-D3(BJ) against ωB97M-V": {"on_each_member's_sign": {"agree": 2, "disagree": 0}, "on_each_pair's_order": {"agree": 1, "disagree": 0}, "mean_difference": 14.6, "mean_absolute_difference_as_percent_of_the_mean_size": 26.6, "mean_absolute_difference_in_changes_between_members_as_percent_of_their_mean_size": 226.2}, "ωB97M-V in C-PCM against ωB97M-V": {"on_each_member's_sign": {"agree": 2, "disagree": 0}, "on_each_pair's_order": {"agree": 1, "disagree": 0}, "mean_difference": -3.3, "mean_absolute_difference_as_percent_of_the_mean_size": 6.0, "mean_absolute_difference_in_changes_between_members_as_percent_of_their_mean_size": 42.9}}}, {"quantity": "the path's highest free energy above the separate reactants at 25 °C, in kJ/mol", "methods_and_checks": ["Each cluster is a free molecule, whose name gives the bond that breaks after a dash, or as atoms 1 and 2 of its SMILES, and one step's rate isn't a film's etch rate. The functionals' values are def2-TZVPD single points by PySCF 2.15.1, in SMD water unless another continuum is named, on B3LYP-D4's structures, which a learned potential proposed, and with B3LYP-D4's vibrations. Any CCSD(T) is Psi4 1.11's DLPNO, with MP2's correction to the basis limit and ωB97M-V's solvation. The separate reactants are the cluster alone, and the etchant with its waters, each at 1 mol/L but for water, which is pure. Every method's barrier is along the path whose top is the lowest found by ωB97M-V, though it may start from a minimum beside that path, and every method's highest free energy is on that same path, which needn't be the lowest by the other methods. These calculations missed their check against measurements. ωB97M-V's barriers are 13 kJ/mol (17%) off on average for molecules in water, and order 49 of 53 clearly different pairs rightly, but its differences are about as far off as the measured ones are large. Against films' etch rates it's 27 kJ/mol (30%) off for Si, Ge and their compounds, and 44 (54%) too low for metals' oxides. It orders only 24 of 35 clear pairs of films rightly, and wrongly makes nitride faster than silica in dilute HF, and Ge slower than Si in H₂O₂.", "Water's own path also runs in such a bath, so a barrier above water's doesn't mean that this etchant slows the step."], "members": [{"member": "SiH–Si at a corner of a ten-atom cage cut from silicon and capped with H, as on a (111) face", "ωB97M-V": 56.9, "PBE0-D3(BJ)": 60.0, "r²SCAN-D4": 55.9, "LC-ωPBE-D3(BJ)": 76.2, "ωB97M-V in C-PCM": 54.5}, {"member": "SiH–Ge at a corner of a ten-atom cage cut from silicon and capped with H, as on a (111) face, with Si elsewhere", "ωB97M-V": 52.7, "PBE0-D3(BJ)": 55.1, "r²SCAN-D4": 49.7, "LC-ωPBE-D3(BJ)": 62.5, "ωB97M-V in C-PCM": 48.5}], "agreement": {"margin": 4.0, "all methods": {"on_each_member's_sign": {"agree": 2, "disagree": 0}, "on_each_pair's_order": {"agree": 1, "disagree": 0}}, "PBE0-D3(BJ) against ωB97M-V": {"on_each_member's_sign": {"agree": 2, "disagree": 0}, "on_each_pair's_order": {"agree": 1, "disagree": 0}, "mean_difference": 2.75, "mean_absolute_difference_as_percent_of_the_mean_size": 5.0, "mean_absolute_difference_in_changes_between_members_as_percent_of_their_mean_size": 16.7}, "r²SCAN-D4 against ωB97M-V": {"on_each_member's_sign": {"agree": 2, "disagree": 0}, "on_each_pair's_order": {"agree": 1, "disagree": 0}, "mean_difference": -2.0, "mean_absolute_difference_as_percent_of_the_mean_size": 3.6, "mean_absolute_difference_in_changes_between_members_as_percent_of_their_mean_size": 47.6}, "LC-ωPBE-D3(BJ) against ωB97M-V": {"on_each_member's_sign": {"agree": 2, "disagree": 0}, "on_each_pair's_order": {"agree": 1, "disagree": 0}, "mean_difference": 14.6, "mean_absolute_difference_as_percent_of_the_mean_size": 26.6, "mean_absolute_difference_in_changes_between_members_as_percent_of_their_mean_size": 226.2}, "ωB97M-V in C-PCM against ωB97M-V": {"on_each_member's_sign": {"agree": 2, "disagree": 0}, "on_each_pair's_order": {"agree": 1, "disagree": 0}, "mean_difference": -3.3, "mean_absolute_difference_as_percent_of_the_mean_size": 6.0, "mean_absolute_difference_in_changes_between_members_as_percent_of_their_mean_size": 42.9}}}]}